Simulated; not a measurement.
{"series": "Adsorption of PH3 on metals with adsorbed O", "what_changes": "the metal, with its usual cover of O", "about": "These values are gathered from the members' own records, and the series may have further members that aren't given here. A pair of members is compared in the methods that have both. The methods disagree on it if two put it in opposite orders, each by more than any stated margin, and it's otherwise too close to tell if one is within that margin. Signs are counted likewise. A percentage is null where the mean size is within the margin. Agreement between methods doesn't show that they're right.", "quantities": [{"quantity": "adsorption energy, in eV", "methods_and_checks": ["Plane-wave PAW DFT, with one adsorbate in a periodic slab's cell. A learned potential proposed the poses, r²SCAN+rVV10 relaxed the best, and the other functionals took its lowest structure, which they relaxed again on metals and left as it was elsewhere, so another form may be lower in them. Each value is for the lowest structure found in which the adsorbate stays whole, counted from the clean slab and the free adsorbate, and is negative for binding. A member that reacted in every start, or in effect in its lowest structure, is missing. Reactions weren't searched for and no barrier was calculated, so a member with no remark on a lower product may be only metastable too. Members can also differ in their cell, as each one's coverage shows, and unlike surfaces in their slab's thickness and in how fully they're ended."], "members": [{"member": "Mo(110), with half a layer of O in threefold hollows (2×1)", "note": "0.9 per nm²; P bonded to the surface's Mo at 2.50 Å; its class is unchecked against measurements", "r²SCAN+rVV10": -1.16, "rev-vdW-DF2": -1.07, "vdW-DF2": -0.7, "RPBE": -0.47}, {"member": "Ru(0001), with a quarter layer of O in hcp hollows (2×2)", "note": "1.0 per nm²; P bonded to the surface's Ru at 2.31 Å; the search also met a lower product of a reaction, at -2.10 eV in r²SCAN+rVV10; its class is unchecked against measurements", "r²SCAN+rVV10": -2.02, "rev-vdW-DF2": -1.82, "vdW-DF2": -1.29, "RPBE": -1.15}, {"member": "W(110), with half a layer of O in threefold hollows (2×1)", "note": "0.9 per nm²; P bonded to the surface's W at 2.49 Å; the search also met a lower product of a reaction, at -2.00 eV in r²SCAN+rVV10; its class is unchecked against measurements", "r²SCAN+rVV10": -1.22, "rev-vdW-DF2": -1.11, "vdW-DF2": -0.7, "RPBE": -0.52}, {"member": "Ir(111), with a quarter layer of O in fcc hollows (2×2)", "note": "1.0 per nm²; P bonded to the surface's Ir at 2.24 Å; the search also met a lower product of a reaction, at -3.59 eV in r²SCAN+rVV10; its class is unchecked against measurements", "r²SCAN+rVV10": -2.32, "rev-vdW-DF2": -2.05, "vdW-DF2": -1.48, "RPBE": -1.37}], "agreement": {"margin": 0.05, "all methods": {"on_each_member's_sign": {"agree": 4, "disagree": 0}, "on_each_pair's_order": {"agree": 5, "disagree": 0, "too_close_to_tell": 1}}, "rev-vdW-DF2 against r²SCAN+rVV10": {"on_each_member's_sign": {"agree": 4, "disagree": 0}, "on_each_pair's_order": {"agree": 5, "disagree": 0, "too_close_to_tell": 1}, "mean_difference": 0.167, "mean_absolute_difference_as_percent_of_the_mean_size": 10.0, "mean_absolute_difference_in_changes_between_members_as_percent_of_their_mean_size": 14.7}, "vdW-DF2 against r²SCAN+rVV10": {"on_each_member's_sign": {"agree": 4, "disagree": 0}, "on_each_pair's_order": {"agree": 5, "disagree": 0, "too_close_to_tell": 1}, "mean_difference": 0.637, "mean_absolute_difference_as_percent_of_the_mean_size": 37.9, "mean_absolute_difference_in_changes_between_members_as_percent_of_their_mean_size": 31.5}, "RPBE against r²SCAN+rVV10": {"on_each_member's_sign": {"agree": 4, "disagree": 0}, "on_each_pair's_order": {"agree": 5, "disagree": 0, "too_close_to_tell": 1}, "mean_difference": 0.802, "mean_absolute_difference_as_percent_of_the_mean_size": 47.8, "mean_absolute_difference_in_changes_between_members_as_percent_of_their_mean_size": 22.2}}}]}